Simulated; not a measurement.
{"material": "I-42d AgGaTe₂(110) on I-42d AgAlTe₂(110)", "family": "junctions of semiconductors and insulators", "design": {"substrate": "AgAlTe2", "film": "AgGaTe2", "fit": 1}, "method": "One abrupt interface between two stoichiometric slabs in vacuum, at 0 K, with the film strained to the substrate. Indices are on the axes of each space group's standard setting. Each crystal was relaxed beforehand in r²SCAN+rVV10 in VASP. The learned potential PET-MAD ranked its faces and endings, and with D3 chose the arrangement, and but for magnetic metals and some other magnets set the film's thinning and inner displacements and each slab's far face, which DFT holds as they are. r²SCAN+rVV10 in our DFT code (PAW, 480 eV, dipole correction) relaxed up to 6 Å on each side of the interface, and the same atoms of each slab alone, for up to three pairs of endings. The values are those of the pair with the highest work of separation less the cost of its two cuts, which is the potential's less what the bare slabs gain in DFT. Band edges are those of the unstrained bulk crystals in HSE06, plus any spin–orbit shift from r²SCAN in VASP, lined up by the atoms' potentials in each slab's middle, and followed to the interface along any field there.", "check_against_measurements": {"summary": "The valence offsets were compared with published measurements on 103 pairs, whatever face was measured, and the conduction offsets on 40, many of them derived from measured gaps. They were 0.91 and 0.93 eV off (root mean square). Half of the valence offsets were within 0.38 eV, but 19 missed by over 1 eV, and the worst by 3.9 eV. Sorted afterwards, those with a face that is said to be made neutral by a partly filled plane, or with a warning of a field, did no better than predicting no change, and those with a gap of over 6 eV were about 1.2 eV off. The work and the dipole are unchecked. About a fifth of the library was added after this comparison: most of its magnets, ordered alloys and semimetals, every crystal of over 24 atoms, and those with Pr, Nd or a noble gas.", "properties": {"valence offset": {"bar": "missed, with a mean error in a change of 0.92 eV, against a bar of 0.35 and 1.76 for predicting no change", "least_change_taken_as_resolved": "0.95 eV"}, "conduction offset": {"bar": "missed, with a mean error in a change of 0.70 eV, against a bar of 0.35 and 1.42 for predicting no change", "least_change_taken_as_resolved": "0.95 eV"}}}, "known_limit": "Our DFT code often warns that a k-mesh, which is shifted off Γ, lacks the crystal's symmetry. For 107 bulk crystals with that warning, the HSE06 gaps were within 0.1 eV of VASP's. Its effect on the slabs is untested.", "warnings": ["Nothing tests how far the two crystals would react in time, or whether this interface could be grown. Other faces, endings or oxygen contents can give very different values."], "substrate": {"formula": "AgAlTe2", "space_group": "I-42d", "lattice_lengths_A": [6.338, 6.338, 12.03], "face": "(110)", "cells_in_the_ending": 1, "outer_planes_before_relaxing": "AgAlTe₂, AgAlTe₂ at 2.3 Å", "on_the_relaxed_bare_face": "each element's outermost atom lies at a depth of 0.0 Å for Te, 1.3 Å for Al and 1.3 Å for Ag", "hse06_gap_eV": 1.96, "r2scan_rvv10_gap_without_spin_orbit_coupling_eV": 1.71, "spin_orbit_coupling_included": true, "bare_ionisation_energy_eV": 5.51, "bare_electron_affinity_eV": 3.55}, "film": {"formula": "AgGaTe2", "space_group": "I-42d", "lattice_lengths_A": [6.32, 6.32, 12.068], "face": "(110)", "cells_in_the_ending": 1, "outer_planes_before_relaxing": "AgGaTe₂, AgGaTe₂ at 2.3 Å", "on_the_relaxed_bare_face": "each element's outermost atom lies at a depth of 0.0 Å for Te, 1.2 Å for Ga and 1.2 Å for Ag", "note": "The lattice lengths are the unstrained crystal's, and the bare levels the strained film's.", "hse06_gap_eV": 1.06, "r2scan_rvv10_gap_without_spin_orbit_coupling_eV": 0.77, "spin_orbit_coupling_included": true, "bare_ionisation_energy_eV": 5.2, "bare_electron_affinity_eV": 4.14}, "fit": "1 cell of AgGaTe₂(110) on 1 of AgAlTe₂(110), with [1-11] along [1-11], in 53.9 Å² and 76 atoms; the film is strained by +0.3% and −0.3% in the plane and +0.1% along its normal", "values": {"valence_offset_eV": 0.28, "conduction_offset_eV": -0.62, "work_of_separation_J_per_m2": 0.84, "shortest_distance_across_A": 2.62, "interface_dipole_eV": -0.03, "alignment": "straddling (type I), with the lower conduction edge in AgGaTe₂ and the higher valence edge in AgGaTe₂"}, "standard_errors": {}, "definitions": {"valence_offset_eV": "The film's valence edge less the substrate's.", "conduction_offset_eV": "The film's conduction edge less the substrate's.", "work_of_separation_J_per_m2": "The energy to part the interface into two relaxed slabs, with the film still strained.", "shortest_distance_across_A": "The shortest distance between an atom of the substrate and one of the film.", "interface_dipole_eV": "How far joining raises the film's levels against the substrate's, from where a common vacuum level puts them."}, "search": ["the learned potential PET-MAD, with D3's dispersion, relaxed 32 placings, and has a work of separation of 0.86 J/m² for this one", "AgAlTe₂ ends, before relaxing and in one cell of its face, in AgAlTe₂, AgAlTe₂ at 2.3 Å", "AgGaTe₂ ends, before relaxing and in one cell of its face, in AgGaTe₂, AgGaTe₂ at 2.3 Å"], "other_endings": [], "bonding": "shortest distance across 2.62 Å (Te–Al, the film's atom first); contacts within 1.17 times their covalent radii and 0.7 Å of both atoms' shortest: Te–Al 1.9 per nm² at 2.62 Å, Ga–Te 1.9 per nm² at 2.63 Å, Te–Ag 1.9 per nm² at 2.76 Å, Ag–Te 1.9 per nm² at 2.78 Å", "structure": {"cell_A": [[7.501, 0.0, 0.0], [-2.146, 7.187, 0.0], [0.0, 0.0, 56.0]], "symbols": "Te Ag Al Te Te Ag Al Te Te Ag Al Te Te Ag Al Te Te Ag Al Te Te Ag Al Te Te Ag Al Te Te Ag Al Te Te Ag Al Te Te Ag Ga Te Te Ag Ga Te Te Ag Ga Te Te Ag Ga Te Te Ag Ga Te Te Ag Ga Te Te Ag Ga Te Te Ag Ga Te Te Ag Ga Te Te Ag Ga Te", "substrate_atoms": 36, "positions_from_the_learned_potential_A": [[0.2, 2.84, 7.28], [7.16, 0.5, 8.55], [2.14, 3.8, 8.54], [2.62, 6.29, 7.93], [3.98, 2.7, 10.02], [-0.66, 3.46, 9.83], [3.73, 0.08, 10.11], [-0.85, 6.29, 10.26], [2.86, 6.36, 12.24], [2.68, 3.59, 12.33], [0.0, 0.0, 12.33], [0.08, 2.62, 12.43], [-0.99, 6.22, 14.48], [3.75, -0.0, 14.58], [-1.07, 3.59, 14.58], [3.94, 2.77, 14.67], [0.19, 2.77, 16.73], [0.0, 0.0, 16.82], [2.68, 3.59, 16.82], [2.76, 6.22, 16.91], [3.83, 2.62, 18.97], [-1.07, 3.59, 19.06], [3.75, -0.0, 19.06], [-0.89, 6.36, 19.15], [2.87, 6.36, 21.2], [2.68, 3.59, 21.31], [5.35, 7.18, 21.29], [0.08, 2.61, 21.39], [-0.99, 6.2, 23.43], [1.61, 7.17, 23.55], [6.42, 3.58, 23.53], [3.94, 2.75, 23.64], [0.19, 2.76, 25.67], [-2.12, 7.17, 25.78], [2.68, 3.58, 25.79], [2.78, 6.19, 25.86], [-0.05, 2.57, 48.72], [2.09, 3.71, 47.5], [7.17, 0.36, 47.57], [2.74, 6.41, 48.1], [-0.91, 6.19, 45.99], [-0.82, 3.31, 46.16], [1.55, 7.17, 45.9], [3.92, 2.6, 45.8], [2.78, 6.2, 43.77], [-2.13, 7.16, 43.68], [2.7, 3.57, 43.69], [0.21, 2.73, 43.61], [3.95, 2.74, 41.53], [1.63, 7.17, 41.45], [-1.05, 3.57, 41.45], [-0.96, 6.2, 41.37], [0.11, 2.6, 39.29], [2.7, 3.57, 39.21], [-2.12, 7.16, 39.21], [2.88, 6.32, 39.13], [-0.87, 6.33, 37.05], [-1.05, 3.57, 36.97], [1.63, 7.16, 36.98], [3.87, 2.6, 36.89], [2.78, 6.2, 34.82], [-2.13, 7.16, 34.73], [2.7, 3.57, 34.74], [0.21, 2.73, 34.66], [3.96, 2.73, 32.58], [1.62, 7.16, 32.5], [-1.05, 3.56, 32.5], [-0.97, 6.2, 32.41], [0.11, 2.6, 30.34], [2.7, 3.57, 30.26], [-2.13, 7.16, 30.25], [2.87, 6.33, 30.17], [-0.88, 6.32, 28.09], [-1.06, 3.56, 28.03], [1.62, 7.16, 28.02], [3.84, 2.6, 27.92]], "relaxed_positions_A": [[0.2, 2.84, 7.28], [7.16, 0.5, 8.55], [2.14, 3.8, 8.54], [2.62, 6.29, 7.93], [3.98, 2.7, 10.02], [-0.66, 3.46, 9.83], [3.73, 0.08, 10.11], [-0.85, 6.29, 10.26], [2.86, 6.36, 12.24], [2.68, 3.59, 12.33], [0.0, 0.0, 12.33], [0.08, 2.62, 12.43], [-0.99, 6.22, 14.48], [3.75, 0.0, 14.58], [-1.07, 3.59, 14.58], [3.94, 2.77, 14.67], [0.19, 2.77, 16.73], [0.0, 0.0, 16.82], [2.68, 3.59, 16.82], [2.76, 6.22, 16.91], [3.83, 2.62, 18.97], [-1.07, 3.59, 19.06], [3.75, 0.0, 19.06], [-0.89, 6.36, 19.15], [2.86, 6.35, 21.2], [2.69, 3.58, 21.31], [5.35, 7.18, 21.29], [0.08, 2.62, 21.39], [-0.99, 6.21, 23.43], [1.63, 7.15, 23.55], [6.42, 3.58, 23.54], [3.94, 2.75, 23.64], [0.19, 2.76, 25.68], [-2.11, 7.17, 25.79], [2.68, 3.58, 25.79], [2.78, 6.2, 25.88], [-0.06, 2.58, 48.71], [2.09, 3.71, 47.5], [7.17, 0.36, 47.56], [2.73, 6.41, 48.09], [-0.91, 6.2, 45.98], [-0.83, 3.31, 46.15], [1.54, 7.17, 45.89], [3.92, 2.6, 45.79], [2.78, 6.2, 43.76], [-2.13, 7.17, 43.67], [2.7, 3.57, 43.68], [0.2, 2.74, 43.6], [3.95, 2.74, 41.52], [1.63, 7.17, 41.44], [-1.06, 3.57, 41.44], [-0.96, 6.2, 41.36], [0.1, 2.61, 39.28], [2.69, 3.57, 39.2], [-2.13, 7.17, 39.21], [2.88, 6.33, 39.13], [-0.88, 6.34, 37.04], [-1.05, 3.58, 36.97], [1.62, 7.17, 36.97], [3.86, 2.61, 36.89], [2.78, 6.2, 34.81], [-2.13, 7.17, 34.73], [2.7, 3.57, 34.73], [0.2, 2.74, 34.65], [3.95, 2.73, 32.59], [1.63, 7.16, 32.49], [-1.05, 3.57, 32.5], [-0.98, 6.2, 32.41], [0.11, 2.6, 30.35], [2.71, 3.57, 30.26], [-2.13, 7.16, 30.26], [2.87, 6.33, 30.17], [-0.88, 6.32, 28.11], [-1.05, 3.55, 28.03], [1.61, 7.16, 28.02], [3.83, 2.61, 27.93]], "largest_force_eV_per_A": 0.01}, "run_times": ["structure search with the learned potential PET-MAD and D3 (76 atoms): 158 s on 16 vCPUs (AMD EPYC).", "r²SCAN+rVV10 potentials and edges of a bulk crystal in our DFT code, 2 runs (8 atoms): 5 to 8 s each on 16 vCPUs (AMD EPYC).", "HSE06 band edges of a bulk crystal in our DFT code, 2 runs (8 atoms): 13 to 17 s each on 16 vCPUs (AMD EPYC).", "r²SCAN+rVV10 relaxation of a slab in our DFT code, 3 runs (36 to 76 atoms): 45 to 103 s each on 16 vCPUs (AMD EPYC, Intel Xeon).", "r²SCAN+rVV10 single point of a slab in our DFT code, 3 runs (36 to 76 atoms): 24 to 160 s each on 16 vCPUs (AMD EPYC)."]}